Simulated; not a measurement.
{"series": "Grain boundaries in Si (diamond): the misorientation of the (114) twin, on other planes through [1-10]", "what_changes": "the plane's inclination to (114)", "about": "These values are gathered from the members' own records, and the series may have further members that aren't given here. A pair of members is compared in the methods that have both. The methods disagree on it if two put it in opposite orders, each by more than any stated margin, and it's otherwise too close to tell if one is within that margin. Signs are counted likewise. A percentage is null where the mean size is within the margin. Agreement between methods doesn't show that they're right.", "quantities": [{"quantity": "the boundary's energy, in J/m²", "methods_and_checks": [{"for": ["0.0°, Σ9 (114)[1-10] symmetric tilt boundary", "13.3°, Σ9 (5 5 11)/(1 1 13)[1-10] asymmetric tilt boundary", "64.8°, Σ9 (771)/(-5-57)[1-10] asymmetric tilt boundary"], "about": "DFT at 0 K in the DFT code, on the lowest form that a search with potentials found, but for any that was set aside. r²SCAN relaxed it, and HSE06 and PBEsol are single points, scaled to their own bulk volumes. The parted faces keep the boundary's repeat, with no larger reconstruction, and may keep part of the boundary. A larger repeat or a further search may find a weaker cut. Our energies of semiconductors' boundaries have no lab check, as we found no usable measurement in Si or Ge."}, {"for": ["35.3°, Σ9 (111)/(-1-15)[1-10] asymmetric tilt boundary", "90°, Σ9 (221)[1-10] symmetric tilt boundary"], "about": "DFT at 0 K in the DFT code, on the lowest form that a search with potentials found, but for any that was set aside. r²SCAN relaxed it, and HSE06 and PBEsol are single points, scaled to their own bulk volumes. The parted faces keep the boundary's repeat, or a small multiple of it, with no larger reconstruction, and may keep part of the boundary. A larger repeat or a further search may find a weaker cut. Our energies of semiconductors' boundaries have no lab check, as we found no usable measurement in Si or Ge."}], "members": [{"member": "0.0°, Σ9 (114)[1-10] symmetric tilt boundary", "note": "Few or none of the search's random starts led straight to this form, so a lower one may well exist. The grains are distorted even in their middles (an atom's neighbours lie up to 0.14 Å from their places), so the two boundaries interact. ", "r²SCAN": 0.45, "HSE06": 0.426, "PBEsol": 0.364}, {"member": "13.3°, Σ9 (5 5 11)/(1 1 13)[1-10] asymmetric tilt boundary", "note": "Few or none of the search's random starts led straight to this form, so a lower one may well exist.", "r²SCAN": 0.541, "HSE06": 0.518, "PBEsol": 0.45}, {"member": "35.3°, Σ9 (111)/(-1-15)[1-10] asymmetric tilt boundary", "r²SCAN": 0.729, "HSE06": 0.716, "PBEsol": 0.607}, {"member": "64.8°, Σ9 (771)/(-5-57)[1-10] asymmetric tilt boundary", "note": "Few or none of the search's random starts led straight to this form, so a lower one may well exist. The grains are distorted even in their middles (an atom's neighbours lie up to 0.17 Å from their places), so the two boundaries interact. ", "r²SCAN": 0.524, "HSE06": 0.514, "PBEsol": 0.439}, {"member": "90°, Σ9 (221)[1-10] symmetric tilt boundary", "r²SCAN": 0.226, "HSE06": 0.212, "PBEsol": 0.182}], "agreement": {"margin": 0.02, "all methods": {"on_each_member's_sign": {"agree": 5, "disagree": 0}, "on_each_pair's_order": {"agree": 9, "disagree": 0, "too_close_to_tell": 1}}, "HSE06 against r²SCAN": {"on_each_member's_sign": {"agree": 5, "disagree": 0}, "on_each_pair's_order": {"agree": 9, "disagree": 0, "too_close_to_tell": 1}, "mean_difference": -0.0168, "mean_absolute_difference_as_percent_of_the_mean_size": 3.4, "mean_absolute_difference_in_changes_between_members_as_percent_of_their_mean_size": 3.5}, "PBEsol against r²SCAN": {"on_each_member's_sign": {"agree": 5, "disagree": 0}, "on_each_pair's_order": {"agree": 9, "disagree": 0, "too_close_to_tell": 1}, "mean_difference": -0.0856, "mean_absolute_difference_as_percent_of_the_mean_size": 17.3, "mean_absolute_difference_in_changes_between_members_as_percent_of_their_mean_size": 14.8}}}, {"quantity": "the work of separation, in J/m²", "methods_and_checks": [{"for": ["0.0°, Σ9 (114)[1-10] symmetric tilt boundary", "13.3°, Σ9 (5 5 11)/(1 1 13)[1-10] asymmetric tilt boundary", "64.8°, Σ9 (771)/(-5-57)[1-10] asymmetric tilt boundary"], "about": "DFT at 0 K in the DFT code, on the lowest form that a search with potentials found, but for any that was set aside. r²SCAN relaxed it, and HSE06 and PBEsol are single points, scaled to their own bulk volumes. The parted faces keep the boundary's repeat, with no larger reconstruction, and may keep part of the boundary. A larger repeat or a further search may find a weaker cut. Our energies of semiconductors' boundaries have no lab check, as we found no usable measurement in Si or Ge."}, {"for": ["35.3°, Σ9 (111)/(-1-15)[1-10] asymmetric tilt boundary", "90°, Σ9 (221)[1-10] symmetric tilt boundary"], "about": "DFT at 0 K in the DFT code, on the lowest form that a search with potentials found, but for any that was set aside. r²SCAN relaxed it, and HSE06 and PBEsol are single points, scaled to their own bulk volumes. The parted faces keep the boundary's repeat, or a small multiple of it, with no larger reconstruction, and may keep part of the boundary. A larger repeat or a further search may find a weaker cut. Our energies of semiconductors' boundaries have no lab check, as we found no usable measurement in Si or Ge."}], "members": [{"member": "0.0°, Σ9 (114)[1-10] symmetric tilt boundary", "note": "Few or none of the search's random starts led straight to this form, so a lower one may well exist. The grains are distorted even in their middles (an atom's neighbours lie up to 0.14 Å from their places), so the two boundaries interact. ", "r²SCAN": 2.78, "HSE06": 2.81, "PBEsol": 2.61}, {"member": "13.3°, Σ9 (5 5 11)/(1 1 13)[1-10] asymmetric tilt boundary", "note": "Few or none of the search's random starts led straight to this form, so a lower one may well exist.", "r²SCAN": 2.65, "HSE06": 2.66, "PBEsol": 2.48}, {"member": "35.3°, Σ9 (111)/(-1-15)[1-10] asymmetric tilt boundary", "r²SCAN": 2.49, "HSE06": 2.51, "PBEsol": 2.34}, {"member": "64.8°, Σ9 (771)/(-5-57)[1-10] asymmetric tilt boundary", "note": "Few or none of the search's random starts led straight to this form, so a lower one may well exist. The grains are distorted even in their middles (an atom's neighbours lie up to 0.17 Å from their places), so the two boundaries interact. ", "r²SCAN": 2.75, "HSE06": 2.8, "PBEsol": 2.66}, {"member": "90°, Σ9 (221)[1-10] symmetric tilt boundary", "r²SCAN": 3.17, "HSE06": 3.23, "PBEsol": 3.04}], "agreement": {"margin": 0.04, "all methods": {"on_each_member's_sign": {"agree": 5, "disagree": 0}, "on_each_pair's_order": {"agree": 9, "disagree": 0, "too_close_to_tell": 1}}, "HSE06 against r²SCAN": {"on_each_member's_sign": {"agree": 5, "disagree": 0}, "on_each_pair's_order": {"agree": 9, "disagree": 0, "too_close_to_tell": 1}, "mean_difference": 0.034, "mean_absolute_difference_as_percent_of_the_mean_size": 1.2, "mean_absolute_difference_in_changes_between_members_as_percent_of_their_mean_size": 8.7}, "PBEsol against r²SCAN": {"on_each_member's_sign": {"agree": 5, "disagree": 0}, "on_each_pair's_order": {"agree": 9, "disagree": 0, "too_close_to_tell": 1}, "mean_difference": -0.142, "mean_absolute_difference_as_percent_of_the_mean_size": 5.1, "mean_absolute_difference_in_changes_between_members_as_percent_of_their_mean_size": 13.4}}}, {"quantity": "the excess volume, in Å³/Å²", "methods_and_checks": [{"for": ["0.0°, Σ9 (114)[1-10] symmetric tilt boundary", "13.3°, Σ9 (5 5 11)/(1 1 13)[1-10] asymmetric tilt boundary", "64.8°, Σ9 (771)/(-5-57)[1-10] asymmetric tilt boundary"], "about": "DFT at 0 K in the DFT code, on the lowest form that a search with potentials found, but for any that was set aside. r²SCAN relaxed it, and HSE06 and PBEsol are single points, scaled to their own bulk volumes. The parted faces keep the boundary's repeat, with no larger reconstruction, and may keep part of the boundary. A larger repeat or a further search may find a weaker cut. Our energies of semiconductors' boundaries have no lab check, as we found no usable measurement in Si or Ge."}, {"for": ["35.3°, Σ9 (111)/(-1-15)[1-10] asymmetric tilt boundary", "90°, Σ9 (221)[1-10] symmetric tilt boundary"], "about": "DFT at 0 K in the DFT code, on the lowest form that a search with potentials found, but for any that was set aside. r²SCAN relaxed it, and HSE06 and PBEsol are single points, scaled to their own bulk volumes. The parted faces keep the boundary's repeat, or a small multiple of it, with no larger reconstruction, and may keep part of the boundary. A larger repeat or a further search may find a weaker cut. Our energies of semiconductors' boundaries have no lab check, as we found no usable measurement in Si or Ge."}], "members": [{"member": "0.0°, Σ9 (114)[1-10] symmetric tilt boundary", "note": "Few or none of the search's random starts led straight to this form, so a lower one may well exist. The grains are distorted even in their middles (an atom's neighbours lie up to 0.14 Å from their places), so the two boundaries interact. ", "r²SCAN": 0.36}, {"member": "13.3°, Σ9 (5 5 11)/(1 1 13)[1-10] asymmetric tilt boundary", "note": "Few or none of the search's random starts led straight to this form, so a lower one may well exist.", "r²SCAN": 0.42}, {"member": "35.3°, Σ9 (111)/(-1-15)[1-10] asymmetric tilt boundary", "r²SCAN": 0.13}, {"member": "64.8°, Σ9 (771)/(-5-57)[1-10] asymmetric tilt boundary", "note": "Few or none of the search's random starts led straight to this form, so a lower one may well exist. The grains are distorted even in their middles (an atom's neighbours lie up to 0.17 Å from their places), so the two boundaries interact. ", "r²SCAN": 0.12}, {"member": "90°, Σ9 (221)[1-10] symmetric tilt boundary", "r²SCAN": 0.08}]}]}